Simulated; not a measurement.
{"formula": "Ca2Pd7InP3", "space_group": "I-4m2", "property": "plasma frequency and Fermi velocity", "method": {"name": "r²SCAN", "program": "The DFT code and BoltzTraP2 26.3.1", "known_error": "In our tests on 28 metals, its plasma frequencies missed the measured ones by 13% in the median and were mostly too high, most of all in the magnets Fe and FeSn, at 1.7 and 2.6 times the measured."}, "notes": ["BoltzTraP2 interpolated the bands from 641 irreducible k-points. The sums over the Fermi surface are at 300 K, without spin–orbit coupling. The plasma frequency is Drude's, unscreened. All electrons are taken to have one mean free path λ, which isn't calculated. Correlations that make electrons heavier are left out."], "structure": {"cell": {"a": 4.109, "c": 26.459}, "sites": [["Ca", "4e", 0, 0, 0.3344], ["Pd", "2a", 0, 0, 0], ["Pd", "4e", 0, 0, 0.21], ["Pd", "4f", 0, 0.5, 0.0739], ["Pd", "4f", 0, 0.5, 0.5753], ["In", "2b", 0, 0, 0.5], ["P", "2c", 0, 0.5, 0.25], ["P", "4e", 0, 0, 0.122]], "relaxed_in": "r²SCAN", "starting_structure": "a guess, made by putting other elements into a structure that a learned potential had relaxed, and scaling its cell"}, "values": {"plasma_frequency_eV": 3.45, "rms_fermi_velocity_1e5_m_per_s": 4.34, "resistivity_times_mean_free_path_1e-16_ohm_m2": 19.2, "lowest_plasma_frequency_eV": 2.07, "highest_plasma_frequency_eV": 3.96, "resistivity_times_mean_free_path_along_best_axis_1e-16_ohm_m2": 14.4, "resistivity_times_mean_free_path_along_worst_axis_1e-16_ohm_m2": 55.3}, "ground_state": {"method": "r²SCAN", "program": "dft", "energy_above_hull_meV_per_atom": 0, "magnetic_order": "none"}, "notes_on_the_results": {"notes": ["The plasma frequency is 3.96 eV in the ab plane and 2.07 along c, with a root mean square of 3.45. On their own k-mesh, these sums have 0.41 states per eV and atom at the Fermi level.", "The resistivity times λ is 14.4 × 10⁻¹⁶ Ω m² in the ab plane and 55.3 along c, with a harmonic mean of 19.2."]}, "run_times": {"this_property": ["r²SCAN single point with band energies (13 atoms, 200 k-points, bands at 45 k-points): 39 s on 4 vCPUs (AMD EPYC).", "r²SCAN single point with band energies, 6 runs (13 atoms, 200 k-points): from 16 s (bands at 106 k-points) to 48 s (bands at 320 k-points) on 16 vCPUs (AMD EPYC), summing to 3.7 min.", "BoltzTraP2, band interpolation and Boltzmann transport, 4 runs (13 atoms, 8 bands): from 3 s (45 irreducible k-points) to 7 s (641 irreducible k-points) on 4 vCPUs (AMD EPYC), summing to 17 s.", "Together these used 63 vCPU-minutes."]}}